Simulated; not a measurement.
{"series": "Grain boundaries in CoSi2 (fluorite): symmetric tilt about [-111]", "what_changes": "the tilt angle, which is 0° on (110)", "about": "These values are gathered from the members' own records, and the series may have further members that aren't given here. A pair of members is compared in the methods that have both. The methods disagree on it if two put it in opposite orders, each by more than any stated margin, and it's otherwise too close to tell if one is within that margin. Signs are counted likewise. A percentage is null where the mean size is within the margin. Agreement between methods doesn't show that they're right.", "quantities": [{"quantity": "the boundary's energy, in J/m²", "methods_and_checks": ["DFT at 0 K in the DFT code, on the lowest form that a search with potentials found, but for any that was set aside. r²SCAN relaxed it, and PBEsol and RPBE are single points, scaled to their own bulk volumes. The boundary has the crystal's own composition. The parted faces keep the boundary's repeat, with no larger reconstruction, and may keep part of the boundary. A larger repeat or a further search may find a weaker cut. Our energies of conducting compounds' boundaries have no lab check, as we found no usable measurement."], "members": [{"member": "27.8°, Σ13 (431)[-111] symmetric tilt boundary", "note": "So one of another composition may be lower.", "r²SCAN": 1.261, "PBEsol": 1.188, "RPBE": 1.034}, {"member": "38.2°, Σ7 (321)[-111] symmetric tilt boundary", "note": "So one of another composition may be lower.", "r²SCAN": 1.311, "PBEsol": 1.2, "RPBE": 1.052}, {"member": "60.0°, Σ3 (112)[1-10] symmetric tilt boundary", "note": "So one of another composition may be lower.", "r²SCAN": 0.712, "PBEsol": 0.655, "RPBE": 0.57}], "agreement": {"margin": 0.02, "all methods": {"on_each_member's_sign": {"agree": 3, "disagree": 0}, "on_each_pair's_order": {"agree": 2, "disagree": 0, "too_close_to_tell": 1}}, "PBEsol against r²SCAN": {"on_each_member's_sign": {"agree": 3, "disagree": 0}, "on_each_pair's_order": {"agree": 2, "disagree": 0, "too_close_to_tell": 1}, "mean_difference": -0.0803, "mean_absolute_difference_as_percent_of_the_mean_size": 7.3, "mean_absolute_difference_in_changes_between_members_as_percent_of_their_mean_size": 9.0}, "RPBE against r²SCAN": {"on_each_member's_sign": {"agree": 3, "disagree": 0}, "on_each_pair's_order": {"agree": 2, "disagree": 0, "too_close_to_tell": 1}, "mean_difference": -0.209, "mean_absolute_difference_as_percent_of_the_mean_size": 19.1, "mean_absolute_difference_in_changes_between_members_as_percent_of_their_mean_size": 19.5}}}, {"quantity": "the work of separation, in J/m²", "methods_and_checks": ["DFT at 0 K in the DFT code, on the lowest form that a search with potentials found, but for any that was set aside. r²SCAN relaxed it, and PBEsol and RPBE are single points, scaled to their own bulk volumes. The boundary has the crystal's own composition. The parted faces keep the boundary's repeat, with no larger reconstruction, and may keep part of the boundary. A larger repeat or a further search may find a weaker cut. Our energies of conducting compounds' boundaries have no lab check, as we found no usable measurement."], "members": [{"member": "27.8°, Σ13 (431)[-111] symmetric tilt boundary", "note": "So one of another composition may be lower.", "r²SCAN": 2.92, "PBEsol": 3.12, "RPBE": 2.28}, {"member": "38.2°, Σ7 (321)[-111] symmetric tilt boundary", "note": "So one of another composition may be lower.", "r²SCAN": 2.52, "PBEsol": 2.72, "RPBE": 2.0}, {"member": "60.0°, Σ3 (112)[1-10] symmetric tilt boundary", "note": "So one of another composition may be lower.", "r²SCAN": 3.52, "PBEsol": 3.69, "RPBE": 2.79}], "agreement": {"margin": 0.04, "all methods": {"on_each_member's_sign": {"agree": 3, "disagree": 0}, "on_each_pair's_order": {"agree": 3, "disagree": 0}}, "PBEsol against r²SCAN": {"on_each_member's_sign": {"agree": 3, "disagree": 0}, "on_each_pair's_order": {"agree": 3, "disagree": 0}, "mean_difference": 0.19, "mean_absolute_difference_as_percent_of_the_mean_size": 6.4, "mean_absolute_difference_in_changes_between_members_as_percent_of_their_mean_size": 3.0}, "RPBE against r²SCAN": {"on_each_member's_sign": {"agree": 3, "disagree": 0}, "on_each_pair's_order": {"agree": 3, "disagree": 0}, "mean_difference": -0.63, "mean_absolute_difference_as_percent_of_the_mean_size": 21.1, "mean_absolute_difference_in_changes_between_members_as_percent_of_their_mean_size": 21.0}}}, {"quantity": "the excess volume, in Å³/Å²", "methods_and_checks": ["DFT at 0 K in the DFT code, on the lowest form that a search with potentials found, but for any that was set aside. r²SCAN relaxed it, and PBEsol and RPBE are single points, scaled to their own bulk volumes. The boundary has the crystal's own composition. The parted faces keep the boundary's repeat, with no larger reconstruction, and may keep part of the boundary. A larger repeat or a further search may find a weaker cut. Our energies of conducting compounds' boundaries have no lab check, as we found no usable measurement."], "members": [{"member": "27.8°, Σ13 (431)[-111] symmetric tilt boundary", "note": "So one of another composition may be lower.", "r²SCAN": 0.18}, {"member": "38.2°, Σ7 (321)[-111] symmetric tilt boundary", "note": "So one of another composition may be lower.", "r²SCAN": 0.16}, {"member": "60.0°, Σ3 (112)[1-10] symmetric tilt boundary", "note": "So one of another composition may be lower.", "r²SCAN": 0.14}]}]}